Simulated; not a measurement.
{"series": "On α-AlF₃(01-12) with one added AlF₃ unit, one Al atom takes one N₂H₄ after another", "what_changes": "their number", "about": "These values are gathered from the members' own records, and the series may have further members that aren't given here. A pair of members is compared in the methods that have both. The methods disagree on it if two put it in opposite orders, each by more than any stated margin, and it's otherwise too close to tell if one is within that margin. Signs are counted likewise. A percentage is null where the mean size is within the margin. Agreement between methods doesn't show that they're right.", "quantities": [{"quantity": "the energy to take up the last ligand, in eV", "methods_and_checks": ["A model of a step in thermal atomic layer etching. Materials and reagents are varied systematically, so this pair needn't be a known or workable etch. Each value is the energy of its equation's right side less the left, so a large positive one is a very unfavourable step. What isn't in square brackets is a gas. Each gas is the one written molecule, though some would condense or form dimers, as those of Al and Ga do strongly. Plane-wave PAW DFT, with no zero-point terms. Learned potentials proposed the structures, r²SCAN+rVV10 converged them, and any other method is a single point on those. RPBE has no dispersion term, so can put a state that dispersion binds, as it does a large adsorbed molecule, far too high. This sort of step hasn't been checked against measurements on surfaces. With two or more ligands on the atom, one search alone can miss a far lower form. "], "members": [{"member": "1", "note": "[surface] + N₂H₄ → [Al with 1 N₂H₄]. With 1 N₂H₄, the Al atom has moved 3.1 Å from its site. By a learned potential, the surface with 1 N₂H₄ on its Al atom is metastable by about 0.4 eV.", "r²SCAN+rVV10": -2.26, "HSE06-D3(BJ)": -2.01, "rev-vdW-DF2": -2.09, "RPBE": -1.15, "ωB97M-V": -2.18}, {"member": "2", "note": "[Al with 1 N₂H₄] + N₂H₄ → [Al with 2 N₂H₄]. With 1 N₂H₄, the Al atom has moved 3.1 Å from its site. By a learned potential, the surface with 2 N₂H₄ on its Al atom is metastable by about 0.4 eV.", "r²SCAN+rVV10": -1.91, "HSE06-D3(BJ)": -1.91, "rev-vdW-DF2": -1.8, "RPBE": -1.41, "ωB97M-V": -1.84}], "agreement": {"margin": 0.03, "all methods but RPBE": {"on_each_member's_sign": {"agree": 2, "disagree": 0}, "on_each_pair's_order": {"agree": 1, "disagree": 0}}, "all methods": {"on_each_member's_sign": {"agree": 2, "disagree": 0}, "on_each_pair's_order": {"agree": 0, "disagree": 1}}, "HSE06-D3(BJ) against r²SCAN+rVV10": {"on_each_member's_sign": {"agree": 2, "disagree": 0}, "on_each_pair's_order": {"agree": 1, "disagree": 0}, "mean_difference": 0.125, "mean_absolute_difference_as_percent_of_the_mean_size": 6.0, "mean_absolute_difference_in_changes_between_members_as_percent_of_their_mean_size": 71.4}, "rev-vdW-DF2 against r²SCAN+rVV10": {"on_each_member's_sign": {"agree": 2, "disagree": 0}, "on_each_pair's_order": {"agree": 1, "disagree": 0}, "mean_difference": 0.14, "mean_absolute_difference_as_percent_of_the_mean_size": 6.7, "mean_absolute_difference_in_changes_between_members_as_percent_of_their_mean_size": 17.1}, "ωB97M-V against r²SCAN+rVV10": {"on_each_member's_sign": {"agree": 2, "disagree": 0}, "on_each_pair's_order": {"agree": 1, "disagree": 0}, "mean_difference": 0.075, "mean_absolute_difference_as_percent_of_the_mean_size": 3.6, "mean_absolute_difference_in_changes_between_members_as_percent_of_their_mean_size": 2.9}, "RPBE against r²SCAN+rVV10": {"on_each_member's_sign": {"agree": 2, "disagree": 0}, "on_each_pair's_order": {"agree": 0, "disagree": 1}, "mean_difference": 0.805, "mean_absolute_difference_as_percent_of_the_mean_size": 38.6, "mean_absolute_difference_in_changes_between_members_as_percent_of_their_mean_size": 174.3}}}, {"quantity": "the energy for the atom to leave with its ligands, in eV", "methods_and_checks": ["A model of a step in thermal atomic layer etching. Materials and reagents are varied systematically, so this pair needn't be a known or workable etch. Each value is the energy of its equation's right side less the left, so a large positive one is a very unfavourable step. What isn't in square brackets is a gas. Each gas is the one written molecule, though some would condense or form dimers, as those of Al and Ga do strongly. Plane-wave PAW DFT, with no zero-point terms. Learned potentials proposed the structures, r²SCAN+rVV10 converged them, and any other method is a single point on those. RPBE has no dispersion term, so can put a state that dispersion binds, as it does a large adsorbed molecule, far too high. This sort of step hasn't been checked against measurements on surfaces. With two or more ligands on the atom, one search alone can miss a far lower form. "], "members": [{"member": "1", "note": "[Al with 1 N₂H₄] → [vacancy] + AlF₃(N₂H₄). With 1 N₂H₄, the Al atom has moved 3.1 Å from its site. By a learned potential, the surface with 1 N₂H₄ on its Al atom is metastable by about 0.4 eV.", "r²SCAN+rVV10": 3.85, "HSE06-D3(BJ)": 3.4, "rev-vdW-DF2": 3.22, "RPBE": 1.51, "ωB97M-V": 3.68}, {"member": "2", "note": "[Al with 2 N₂H₄] → [vacancy] + AlF₃(N₂H₄)₂. By a learned potential, the surface with 2 N₂H₄ on its Al atom is metastable by about 0.4 eV.", "r²SCAN+rVV10": 4.65, "HSE06-D3(BJ)": 4.31, "rev-vdW-DF2": 4.05, "RPBE": 2.26, "ωB97M-V": 4.48}], "agreement": {"margin": 0.03, "all methods but RPBE": {"on_each_member's_sign": {"agree": 2, "disagree": 0}, "on_each_pair's_order": {"agree": 1, "disagree": 0}}, "all methods": {"on_each_member's_sign": {"agree": 2, "disagree": 0}, "on_each_pair's_order": {"agree": 1, "disagree": 0}}, "HSE06-D3(BJ) against r²SCAN+rVV10": {"on_each_member's_sign": {"agree": 2, "disagree": 0}, "on_each_pair's_order": {"agree": 1, "disagree": 0}, "mean_difference": -0.395, "mean_absolute_difference_as_percent_of_the_mean_size": 9.3, "mean_absolute_difference_in_changes_between_members_as_percent_of_their_mean_size": 13.7}, "rev-vdW-DF2 against r²SCAN+rVV10": {"on_each_member's_sign": {"agree": 2, "disagree": 0}, "on_each_pair's_order": {"agree": 1, "disagree": 0}, "mean_difference": -0.615, "mean_absolute_difference_as_percent_of_the_mean_size": 14.5, "mean_absolute_difference_in_changes_between_members_as_percent_of_their_mean_size": 3.7}, "ωB97M-V against r²SCAN+rVV10": {"on_each_member's_sign": {"agree": 2, "disagree": 0}, "on_each_pair's_order": {"agree": 1, "disagree": 0}, "mean_difference": -0.17, "mean_absolute_difference_as_percent_of_the_mean_size": 4.0, "mean_absolute_difference_in_changes_between_members_as_percent_of_their_mean_size": 0.0}, "RPBE against r²SCAN+rVV10": {"on_each_member's_sign": {"agree": 2, "disagree": 0}, "on_each_pair's_order": {"agree": 1, "disagree": 0}, "mean_difference": -2.37, "mean_absolute_difference_as_percent_of_the_mean_size": 55.6, "mean_absolute_difference_in_changes_between_members_as_percent_of_their_mean_size": 6.3}}}, {"quantity": "the energy of the whole removal from this site, in eV", "methods_and_checks": ["A model of a step in thermal atomic layer etching. Materials and reagents are varied systematically, so this pair needn't be a known or workable etch. Each value is the energy of its equation's right side less the left, so a large positive one is a very unfavourable step. What isn't in square brackets is a gas. Each gas is the one written molecule, though some would condense or form dimers, as those of Al and Ga do strongly. Plane-wave PAW DFT, with no zero-point terms. Learned potentials proposed the structures, r²SCAN+rVV10 converged them, and any other method is a single point on those. RPBE has no dispersion term, so can put a state that dispersion binds, as it does a large adsorbed molecule, far too high. This sort of step hasn't been checked against measurements on surfaces. With two or more ligands on the atom, one search alone can miss a far lower form. "], "members": [{"member": "1", "note": "[surface] + N₂H₄ → [vacancy] + AlF₃(N₂H₄).", "r²SCAN+rVV10": 1.59, "HSE06-D3(BJ)": 1.39, "rev-vdW-DF2": 1.13, "RPBE": 0.36, "ωB97M-V": 1.51}, {"member": "2", "note": "[surface] + 2 N₂H₄ → [vacancy] + AlF₃(N₂H₄)₂.", "r²SCAN+rVV10": 0.48, "HSE06-D3(BJ)": 0.38, "rev-vdW-DF2": 0.16, "RPBE": -0.3, "ωB97M-V": 0.47}], "agreement": {"margin": 0.03, "all methods but RPBE": {"on_each_member's_sign": {"agree": 2, "disagree": 0}, "on_each_pair's_order": {"agree": 1, "disagree": 0}}, "all methods": {"on_each_member's_sign": {"agree": 1, "disagree": 1}, "on_each_pair's_order": {"agree": 1, "disagree": 0}}, "HSE06-D3(BJ) against r²SCAN+rVV10": {"on_each_member's_sign": {"agree": 2, "disagree": 0}, "on_each_pair's_order": {"agree": 1, "disagree": 0}, "mean_difference": -0.15, "mean_absolute_difference_as_percent_of_the_mean_size": 14.5, "mean_absolute_difference_in_changes_between_members_as_percent_of_their_mean_size": 9.0}, "rev-vdW-DF2 against r²SCAN+rVV10": {"on_each_member's_sign": {"agree": 2, "disagree": 0}, "on_each_pair's_order": {"agree": 1, "disagree": 0}, "mean_difference": -0.39, "mean_absolute_difference_as_percent_of_the_mean_size": 37.7, "mean_absolute_difference_in_changes_between_members_as_percent_of_their_mean_size": 12.6}, "ωB97M-V against r²SCAN+rVV10": {"on_each_member's_sign": {"agree": 2, "disagree": 0}, "on_each_pair's_order": {"agree": 1, "disagree": 0}, "mean_difference": -0.045, "mean_absolute_difference_as_percent_of_the_mean_size": 4.3, "mean_absolute_difference_in_changes_between_members_as_percent_of_their_mean_size": 6.3}, "RPBE against r²SCAN+rVV10": {"on_each_member's_sign": {"agree": 1, "disagree": 1}, "on_each_pair's_order": {"agree": 1, "disagree": 0}, "mean_difference": -1.0, "mean_absolute_difference_as_percent_of_the_mean_size": 97.1, "mean_absolute_difference_in_changes_between_members_as_percent_of_their_mean_size": 40.5}}}, {"quantity": "the energy of the whole removal from the bulk crystal, in eV", "methods_and_checks": ["A model of a step in thermal atomic layer etching. Materials and reagents are varied systematically, so this pair needn't be a known or workable etch. Each value is the energy of its equation's right side less the left, so a large positive one is a very unfavourable step. What isn't in square brackets is a gas. Each gas is the one written molecule, though some would condense or form dimers, as those of Al and Ga do strongly. Plane-wave PAW DFT, with no zero-point terms. Learned potentials proposed the structures, r²SCAN+rVV10 converged them, and any other method is a single point on those. RPBE has no dispersion term, so can put a state that dispersion binds, as it does a large adsorbed molecule, far too high. This sort of step hasn't been checked against measurements on surfaces. With two or more ligands on the atom, one search alone can miss a far lower form. "], "members": [{"member": "1", "note": "[Al's share of the crystal] + N₂H₄ → AlF₃(N₂H₄).", "r²SCAN+rVV10": 1.51, "HSE06-D3(BJ)": 1.33, "rev-vdW-DF2": 1.11, "RPBE": 0.36, "ωB97M-V": 1.45}, {"member": "2", "note": "[Al's share of the crystal] + 2 N₂H₄ → AlF₃(N₂H₄)₂.", "r²SCAN+rVV10": 0.4, "HSE06-D3(BJ)": 0.32, "rev-vdW-DF2": 0.14, "RPBE": -0.3, "ωB97M-V": 0.41}], "agreement": {"margin": 0.03, "all methods but RPBE": {"on_each_member's_sign": {"agree": 2, "disagree": 0}, "on_each_pair's_order": {"agree": 1, "disagree": 0}}, "all methods": {"on_each_member's_sign": {"agree": 1, "disagree": 1}, "on_each_pair's_order": {"agree": 1, "disagree": 0}}, "HSE06-D3(BJ) against r²SCAN+rVV10": {"on_each_member's_sign": {"agree": 2, "disagree": 0}, "on_each_pair's_order": {"agree": 1, "disagree": 0}, "mean_difference": -0.13, "mean_absolute_difference_as_percent_of_the_mean_size": 13.6, "mean_absolute_difference_in_changes_between_members_as_percent_of_their_mean_size": 9.0}, "rev-vdW-DF2 against r²SCAN+rVV10": {"on_each_member's_sign": {"agree": 2, "disagree": 0}, "on_each_pair's_order": {"agree": 1, "disagree": 0}, "mean_difference": -0.33, "mean_absolute_difference_as_percent_of_the_mean_size": 34.6, "mean_absolute_difference_in_changes_between_members_as_percent_of_their_mean_size": 12.6}, "ωB97M-V against r²SCAN+rVV10": {"on_each_member's_sign": {"agree": 2, "disagree": 0}, "on_each_pair's_order": {"agree": 1, "disagree": 0}, "mean_difference": -0.025, "mean_absolute_difference_as_percent_of_the_mean_size": 3.7, "mean_absolute_difference_in_changes_between_members_as_percent_of_their_mean_size": 6.3}, "RPBE against r²SCAN+rVV10": {"on_each_member's_sign": {"agree": 1, "disagree": 1}, "on_each_pair's_order": {"agree": 1, "disagree": 0}, "mean_difference": -0.925, "mean_absolute_difference_as_percent_of_the_mean_size": 96.9, "mean_absolute_difference_in_changes_between_members_as_percent_of_their_mean_size": 40.5}}}]}